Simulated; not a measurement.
{"material": "P6₃/mmc RhTe(10-10) on F-43m CdS(110)", "family": "metals on semiconductors and insulators", "design": {"substrate": "CdS F-43m", "film": "RhTe", "fit": 1}, "method": "One abrupt interface between two stoichiometric slabs in vacuum, at 0 K, with the film strained to the substrate. Indices are on the axes of each space group's standard setting. Each crystal was relaxed beforehand in r²SCAN+rVV10 in VASP. The learned potential PET-MAD ranked its faces and endings, and with D3 chose the arrangement, and but for magnetic metals and some other magnets set the film's thinning and inner displacements and each slab's far face, which DFT holds as they are. r²SCAN+rVV10 in our DFT code (PAW, 480 eV, dipole correction) relaxed up to 6 Å on each side of the interface, and the same atoms of each slab alone, for up to three pairs of endings. The values are those of the pair with the highest work of separation less the cost of its two cuts, which is the potential's less what the bare slabs gain in DFT. Band edges are those of the unstrained bulk crystals in HSE06, plus any spin–orbit shift from r²SCAN in VASP, lined up by the atoms' potentials in each slab's middle, and followed to the interface along any field there.", "check_against_measurements": {"summary": "The barriers were compared with published measurements on 249 pairs, whatever face was measured and with a pair's two barriers related by its measured gap, and were 0.45 eV off for electrons and 0.53 for holes (root mean square), with the largest misses on wide gaps. Their differences between two substrates under one metal beat predicting none, though for electrons only narrowly without the gaps of over 5 eV, but those between two metals on one substrate didn't: they were 0.44 eV off against 0.38, though 70% of those measured at 0.2 eV or more had the right sign. The works were compared with those of 62 pairs, mostly from liquid drops on ceramics or glass and then raised by 28% (the median by which the solid metals' calculated surface energies exceed their liquids' measured surface tensions), and were 0.76 J/m² too high on average, most of all on nitrides, SiC and diamond, and their differences were worse than predicting none (1.04 against 0.54 J/m²). The dipole is unchecked. Where two metals' barriers were calculated to differ by 0.65 eV or more, the measured difference was typically a third of that, so a ranking of metals is the calculation's, and may not hold in real contacts. The 25 electron barriers that were calculated at 0.6 eV or less, with 1.5 eV or more for holes, were 0.5 eV too low on average. About a fifth of the library was added after this comparison: most of its magnets, ordered alloys and semimetals, every crystal of over 24 atoms, and those with Pr, Nd or a noble gas. Eleven electron barriers with those metals, seven of them Cr's, were then 0.77 eV off, or 0.43 without Cr on BN, which was 2.2 eV too low. Three more were stopped unfinished.", "properties": {"electron barrier": {"bar": "missed, with an error in a change of substrate of 0.63 eV, against a bar of 0.40 and 1.31 for predicting no change", "least_change_taken_as_resolved": "0.65 eV"}, "hole barrier": {"bar": "missed, with an error in a change of substrate of 0.80 eV, against a bar of 0.40 and 1.71 for predicting no change", "least_change_taken_as_resolved": "0.8 eV"}}, "failed": {"a barrier's change between two metals on one substrate": "an error of 0.44 eV, against a bar of 0.40 and 0.38 for predicting no change", "work of separation": "an error in a change of 1.04 J/m², against a bar of 0.45 and 0.54 for predicting no change"}}, "known_limit": "Against measurements of liquid metals on crystals with a gap, this method's works of separation did worse than predicting no change. They are those of ideal, clean faces, and can be many times the measured ones, above all on diamond, SiC and nitrides. Our DFT code often warns that a k-mesh, which is shifted off Γ, lacks the crystal's symmetry. For 107 bulk crystals with that warning, the HSE06 gaps were within 0.1 eV of VASP's. Its effect on the slabs is untested.", "warnings": ["Nothing tests whether the two crystals would react, or whether this interface could be grown. Other faces, endings or oxygen contents can give very different values."], "caution": "Some of these results are doubtful; see the notes after them.", "substrate": {"formula": "CdS", "space_group": "F-43m", "lattice_lengths_A": [5.862, 5.862, 5.862], "face": "(110)", "cells_in_the_ending": 1, "outer_planes_before_relaxing": "CdS, CdS at 2.1 Å", "hse06_gap_eV": 2.11, "r2scan_rvv10_gap_without_spin_orbit_coupling_eV": 1.5, "spin_orbit_coupling_included": true, "bare_ionisation_energy_eV": 6.69, "bare_electron_affinity_eV": 4.58}, "film": {"formula": "RhTe", "space_group": "P6_3/mmc", "lattice_lengths_A": [4.006, 4.006, 5.693], "face": "(10-10)", "cells_in_the_ending": 1, "outer_planes_before_relaxing": "Te, Rh₂ at 1.2 Å, Te at 2.3 Å", "note": "The lattice lengths are the unstrained crystal's, and the bare levels the strained film's.", "bare_work_function_eV": 4.79}, "fit": "1 cell of RhTe(10-10) on 1 of CdS(110), with [1-210] along [1-10], in 24.3 Å² and 38 atoms; the film is strained by +3.5% and +3.0% in the plane and −3.6% along its normal", "values": {"electron_barrier_eV": 0.27, "hole_barrier_eV": 1.84, "work_of_separation_J_per_m2": 0.81, "shortest_distance_across_A": 2.53, "interface_dipole_eV": -0.06}, "standard_errors": {"electron_barrier_eV": 0.2, "hole_barrier_eV": 0.2, "interface_dipole_eV": 0.2}, "definitions": {"electron_barrier_eV": "The substrate's conduction edge less the Fermi level.", "hole_barrier_eV": "The Fermi level less the substrate's valence edge.", "work_of_separation_J_per_m2": "The energy to part the interface into two relaxed slabs, with the film still strained.", "shortest_distance_across_A": "The shortest distance between an atom of the substrate and one of the film.", "interface_dipole_eV": "How far joining raises the film's levels against the substrate's, from where a common vacuum level puts them.", "standard_errors": "Rough allowances for tied endings, a field in a slab, charge in r²SCAN's bands or a semimetal's gap on the k-mesh. They aren't statistical, and leave out the method's own error."}, "search": ["the learned potential PET-MAD, with D3's dispersion, relaxed 32 placings, and has a work of separation of 0.83 J/m² for this one", "CdS ends, before relaxing and in one cell of its face, in CdS, CdS at 2.1 Å", "RhTe ends, before relaxing and in one cell of its face, in Te, Rh₂ at 1.2 Å, Te at 2.3 Å"], "other_endings": [], "bonding": "shortest distance across 2.53 Å (Rh–S, the film's atom first); contacts within 1.17 times their covalent radii and 0.7 Å of both atoms' shortest: Rh–S 4.1 per nm² at 2.53 Å, Te–Cd 4.1 per nm² at 2.90 Å", "structure": {"cell_A": [[4.145, 0.0, 0.0], [0.0, 5.862, 0.0], [0.0, 0.0, 48.0]], "symbols": "Cd S Cd S Cd S Cd S Cd S Cd S Cd S Cd S Cd S Cd S Cd S Te Rh Rh Te Te Rh Rh Te Te Rh Rh Te Te Rh Rh Te", "substrate_atoms": 22, "positions_from_the_learned_potential_A": [[0.01, 0.44, 7.4], [2.08, 1.59, 6.75], [2.08, 2.96, 8.85], [0.01, 4.42, 9.02], [0.0, 0.05, 11.08], [2.08, 1.51, 10.99], [2.07, 2.93, 13.09], [0.0, 4.4, 13.09], [0.0, 0.0, 15.16], [2.07, 1.47, 15.16], [2.07, 2.93, 17.24], [0.0, 4.4, 17.24], [0.0, 0.0, 19.31], [2.07, 1.47, 19.31], [2.07, 2.93, 21.38], [0.0, 4.4, 21.38], [0.01, 0.06, 23.37], [2.08, 1.51, 23.51], [2.08, 2.95, 25.62], [0.01, 4.39, 25.41], [0.01, 0.14, 27.3], [2.08, 1.5, 27.73], [2.09, 0.63, 41.25], [0.02, 2.03, 40.09], [0.02, 5.09, 40.08], [2.09, 3.56, 39.24], [0.03, 0.63, 37.9], [2.1, 2.1, 36.92], [2.1, 5.03, 36.92], [0.03, 3.56, 35.82], [2.1, 0.63, 34.62], [0.03, 2.12, 33.59], [0.03, 5.05, 33.43], [2.1, 3.48, 32.51], [0.02, 0.9, 31.25], [2.09, 2.34, 30.09], [2.09, 5.21, 30.61], [0.02, 3.95, 29.35]], "relaxed_positions_A": [[0.01, 0.44, 7.4], [2.08, 1.59, 6.75], [2.08, 2.96, 8.85], [0.01, 4.42, 9.02], [0.0, 0.05, 11.08], [2.08, 1.51, 10.99], [2.07, 2.93, 13.09], [0.0, 4.4, 13.09], [0.0, 0.0, 15.16], [2.07, 1.47, 15.16], [2.07, 2.93, 17.24], [0.0, 4.4, 17.24], [0.0, 0.0, 19.31], [2.07, 1.47, 19.31], [2.07, 2.93, 21.38], [0.0, 4.4, 21.38], [0.0, 0.07, 23.38], [2.08, 1.52, 23.5], [2.08, 2.95, 25.65], [0.01, 4.39, 25.39], [0.01, 0.13, 27.32], [2.09, 1.49, 27.75], [2.08, 0.63, 41.3], [0.01, 2.03, 40.13], [0.01, 5.09, 40.13], [2.09, 3.56, 39.29], [0.02, 0.63, 37.95], [2.09, 2.1, 36.97], [2.09, 5.03, 36.97], [0.02, 3.56, 35.87], [2.09, 0.63, 34.67], [0.02, 2.11, 33.62], [0.02, 5.02, 33.5], [2.09, 3.5, 32.54], [0.02, 0.85, 31.3], [2.09, 2.33, 30.14], [2.09, 5.21, 30.62], [0.02, 3.93, 29.36]], "largest_force_eV_per_A": 0.007}, "notes_on_the_results": {"warnings": ["The Fermi level has reached r²SCAN's own conduction band, whose carriers hold it back, so the barriers are less sure. The edges are read just behind the relaxed atoms."]}, "run_times": ["structure search with the learned potential PET-MAD and D3 (38 atoms): 120 s on 16 vCPUs (AMD EPYC).", "r²SCAN+rVV10 potentials and edges of a bulk crystal in our DFT code (2 atoms): 13 s on 16 vCPUs (Intel Xeon).", "HSE06 band edges of a bulk crystal in our DFT code (2 atoms): 7 s on 16 vCPUs (Intel Xeon).", "r²SCAN+rVV10 relaxation of a slab in our DFT code, 3 runs (16 to 38 atoms): 25 to 194 s each on 16 vCPUs (Intel Xeon).", "r²SCAN+rVV10 single point of a slab in our DFT code, 3 runs (16 to 38 atoms): 13 to 78 s each on 16 vCPUs (AMD EPYC)."]}